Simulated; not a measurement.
{"series": "Adsorption of water and the alcohols, ROH, on bare α-quartz SiO₂(0001), closed by siloxane bridges", "what_changes": "the group R", "about": "These values are gathered from the members' own records, and the series may have further members that aren't given here. A pair of members is compared in the methods that have both. The methods disagree on it if two put it in opposite orders, each by more than any stated margin, and it's otherwise too close to tell if one is within that margin. Signs are counted likewise. A percentage is null where the mean size is within the margin. Agreement between methods doesn't show that they're right.", "quantities": [{"quantity": "adsorption energy, in eV", "methods_and_checks": ["Plane-wave PAW DFT, with one adsorbate in a periodic slab's cell. A learned potential proposed the poses, r²SCAN+rVV10 relaxed the best, and the other functionals took its lowest structure, which they relaxed again on metals and left as it was elsewhere, so another form may be lower in them. Each value is for the lowest structure found in which the adsorbate stays whole, counted from the clean slab and the free adsorbate, and is negative for binding. A member that reacted in every start, or in effect in its lowest structure, is missing. Reactions weren't searched for and no barrier was calculated, so a member with no remark on a lower product may be only metastable too. Members can also differ in their cell, as each one's coverage shows, and unlike surfaces in their slab's thickness and in how fully they're ended."], "members": [{"member": "H2O", "note": "0.7 per nm²; no bond to the surface; its class is unchecked against measurements", "r²SCAN+rVV10": -0.2, "rev-vdW-DF2": -0.17, "RPBE-D3": -0.2, "HSE06-D3": -0.18, "ωB97M-V": -0.19}, {"member": "MeOH", "note": "0.7 per nm²; no bond to the surface; its class is unchecked against measurements", "r²SCAN+rVV10": -0.28, "rev-vdW-DF2": -0.24, "RPBE-D3": -0.28, "HSE06-D3": -0.27, "ωB97M-V": -0.28}, {"member": "EtOH", "note": "0.7 per nm²; no bond to the surface; its class is unchecked against measurements", "r²SCAN+rVV10": -0.31, "rev-vdW-DF2": -0.27, "RPBE-D3": -0.32, "HSE06-D3": -0.31, "ωB97M-V": -0.31}, {"member": "iPrOH", "note": "0.7 per nm²; no bond to the surface; its class is unchecked against measurements", "r²SCAN+rVV10": -0.33, "rev-vdW-DF2": -0.29, "RPBE-D3": -0.34, "HSE06-D3": -0.35, "ωB97M-V": -0.35}], "agreement": {"margin": 0.05, "all methods": {"on_each_member's_sign": {"agree": 4, "disagree": 0}, "on_each_pair's_order": {"agree": 3, "disagree": 0, "too_close_to_tell": 3}}, "rev-vdW-DF2 against r²SCAN+rVV10": {"on_each_member's_sign": {"agree": 4, "disagree": 0}, "on_each_pair's_order": {"agree": 3, "disagree": 0, "too_close_to_tell": 3}, "mean_difference": 0.0375, "mean_absolute_difference_as_percent_of_the_mean_size": 13.4, "mean_absolute_difference_in_changes_between_members_as_percent_of_their_mean_size": 7.1}, "RPBE-D3 against r²SCAN+rVV10": {"on_each_member's_sign": {"agree": 4, "disagree": 0}, "on_each_pair's_order": {"agree": 3, "disagree": 0, "too_close_to_tell": 3}, "mean_difference": -0.005, "mean_absolute_difference_as_percent_of_the_mean_size": 1.8, "mean_absolute_difference_in_changes_between_members_as_percent_of_their_mean_size": 9.5}, "HSE06-D3 against r²SCAN+rVV10": {"on_each_member's_sign": {"agree": 4, "disagree": 0}, "on_each_pair's_order": {"agree": 3, "disagree": 0, "too_close_to_tell": 3}, "mean_difference": 0.0025, "mean_absolute_difference_as_percent_of_the_mean_size": 4.5, "mean_absolute_difference_in_changes_between_members_as_percent_of_their_mean_size": 31.0}, "ωB97M-V against r²SCAN+rVV10": {"on_each_member's_sign": {"agree": 4, "disagree": 0}, "on_each_pair's_order": {"agree": 3, "disagree": 0, "too_close_to_tell": 3}, "mean_difference": -0.0025, "mean_absolute_difference_as_percent_of_the_mean_size": 2.7, "mean_absolute_difference_in_changes_between_members_as_percent_of_their_mean_size": 21.4}}}]}